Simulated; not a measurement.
{"series": "Selective deposition: HfCp₂Cl₂ [dichlorobis(cyclopentadienyl)hafnium] on a layer of SiMe₂(NMe₂)₂ [bis(dimethylamino)dimethylsilane] on each surface", "what_changes": "the surface", "about": "These values are gathered from the members' own records, and the series may have further members that aren't given here. A pair of members is compared in the methods that have both. The methods disagree on it if two put it in opposite orders, each by more than any stated margin, and it's otherwise too close to tell if one is within that margin. Signs are counted likewise. A percentage is null where the mean size is within the margin. Agreement between methods doesn't show that they're right.", "quantities": [{"quantity": "the whole precursor's adsorption energy on the full layer, in eV", "methods_and_checks": ["Plane-wave PAW DFT on slabs in the DFT code. Learned potentials proposed the structures, r²SCAN+rVV10 converged them, and any other method is a single point on those. Energies have no zero-point terms. Each member has the fastest of its searched reactions, by transition-state theory at 250 °C and 10 Pa, so the sort can change along the series. A product can fall back until its by-product leaves, or until a further step uses it up, which is assumed to take a second. An H atom that splits off an arriving molecule on a metal is assumed not to return. The layer is one packing in a small periodic cell, on an ideal slab, and a missing molecule repeats in every cell. A real layer has a range of gaps, and boundaries and dirt, and can spread aside to make room. A co-reactant can also change it, as by hydrolysing a silane's remaining ligands. So these numbers don't say whether a real film grows. No barrier in a layer has been checked against a measurement. Forty cases on layers were searched again, from another seed and with twice the effort. In r²SCAN+rVV10, 76 bound states moved by 0.06 eV on average (5% of the binding), and three were lower by 0.2 to 0.9 eV. 126 reactions' tops moved by 0.15 eV (13% of their mean distance from the gas's level): 12 were lower by 0.2 to 1.3 eV, and 14 higher by 0.2 to 1.0. So the fastest rate at 250 °C moved over a hundredfold on 17 of 75 faces. Both searches share their potentials and their rules for sites, and can miss the same path. These are calculated steps on ideal slabs, and no forecast of whether or where a film grows, even where the methods agree. A rule that we built on such steps called 22 of 50 published cases of selective deposition rightly (44%), where always saying “no selectivity” gets 25."], "members": [{"member": "amorphous SiO₂ with 4.1 OH per nm²", "r²SCAN+rVV10": -0.86, "rev-vdW-DF2": -0.81, "optB88-vdW": -1.16, "HSE06-D3(BJ)": -0.96, "ωB97M-V": -0.99}, {"member": "bare Ru(0001)", "r²SCAN+rVV10": -0.65, "rev-vdW-DF2": -0.57, "optB88-vdW": -0.81}, {"member": "bare W(110)", "r²SCAN+rVV10": -0.46, "rev-vdW-DF2": -0.33, "optB88-vdW": -0.53}]}, {"quantity": "the energy of the fastest reaction's top on the full layer, from the reactants, in eV", "methods_and_checks": ["Plane-wave PAW DFT on slabs in the DFT code. Learned potentials proposed the structures, r²SCAN+rVV10 converged them, and any other method is a single point on those. Energies have no zero-point terms. Each member has the fastest of its searched reactions, by transition-state theory at 250 °C and 10 Pa, so the sort can change along the series. A product can fall back until its by-product leaves, or until a further step uses it up, which is assumed to take a second. An H atom that splits off an arriving molecule on a metal is assumed not to return. The layer is one packing in a small periodic cell, on an ideal slab, and a missing molecule repeats in every cell. A real layer has a range of gaps, and boundaries and dirt, and can spread aside to make room. A co-reactant can also change it, as by hydrolysing a silane's remaining ligands. So these numbers don't say whether a real film grows. No barrier in a layer has been checked against a measurement. Forty cases on layers were searched again, from another seed and with twice the effort. In r²SCAN+rVV10, 76 bound states moved by 0.06 eV on average (5% of the binding), and three were lower by 0.2 to 0.9 eV. 126 reactions' tops moved by 0.15 eV (13% of their mean distance from the gas's level): 12 were lower by 0.2 to 1.3 eV, and 14 higher by 0.2 to 1.0. So the fastest rate at 250 °C moved over a hundredfold on 17 of 75 faces. Both searches share their potentials and their rules for sites, and can miss the same path. These are calculated steps on ideal slabs, and no forecast of whether or where a film grows, even where the methods agree. A rule that we built on such steps called 22 of 50 published cases of selective deposition rightly (44%), where always saying “no selectivity” gets 25."], "members": [{"member": "amorphous SiO₂ with 4.1 OH per nm²", "note": "O–H* + HfCp₂Cl₂ → O–Hf(C₅H₅)₂Cl* + HCl.", "r²SCAN+rVV10": 0.83, "rev-vdW-DF2": 1.07, "optB88-vdW": 0.67, "HSE06-D3(BJ)": 0.95, "ωB97M-V": 0.58}, {"member": "bare Ru(0001)", "note": "HfCp₂Cl₂ → C₁₀H₉Cl₂Hf* + H*, by C–H scission. Somewhere on its path inhibitors have moved across the face, with no barrier calculated for that.", "r²SCAN+rVV10": 0.75, "rev-vdW-DF2": 1.1, "optB88-vdW": 0.94}, {"member": "bare W(110)", "note": "HfCp₂Cl₂ → C₁₀H₉Cl₂Hf* + H*, by C–H scission. Somewhere on its path inhibitors have moved across the face, with no barrier calculated for that.", "r²SCAN+rVV10": 0.99, "rev-vdW-DF2": 1.17, "optB88-vdW": 1.01}]}, {"quantity": "the whole precursor's adsorption energy on the layer with one molecule missing, in eV", "methods_and_checks": ["Plane-wave PAW DFT on slabs in the DFT code. Learned potentials proposed the structures, r²SCAN+rVV10 converged them, and any other method is a single point on those. Energies have no zero-point terms. Each member has the fastest of its searched reactions, by transition-state theory at 250 °C and 10 Pa, so the sort can change along the series. A product can fall back until its by-product leaves, or until a further step uses it up, which is assumed to take a second. An H atom that splits off an arriving molecule on a metal is assumed not to return. The layer is one packing in a small periodic cell, on an ideal slab, and a missing molecule repeats in every cell. A real layer has a range of gaps, and boundaries and dirt, and can spread aside to make room. A co-reactant can also change it, as by hydrolysing a silane's remaining ligands. So these numbers don't say whether a real film grows. No barrier in a layer has been checked against a measurement. Forty cases on layers were searched again, from another seed and with twice the effort. In r²SCAN+rVV10, 76 bound states moved by 0.06 eV on average (5% of the binding), and three were lower by 0.2 to 0.9 eV. 126 reactions' tops moved by 0.15 eV (13% of their mean distance from the gas's level): 12 were lower by 0.2 to 1.3 eV, and 14 higher by 0.2 to 1.0. So the fastest rate at 250 °C moved over a hundredfold on 17 of 75 faces. Both searches share their potentials and their rules for sites, and can miss the same path. These are calculated steps on ideal slabs, and no forecast of whether or where a film grows, even where the methods agree. A rule that we built on such steps called 22 of 50 published cases of selective deposition rightly (44%), where always saying “no selectivity” gets 25."], "members": [{"member": "amorphous SiO₂ with 4.1 OH per nm²", "r²SCAN+rVV10": -0.87, "rev-vdW-DF2": -0.81, "optB88-vdW": -1.12, "HSE06-D3(BJ)": -0.99, "ωB97M-V": -0.98}, {"member": "bare Ru(0001)", "r²SCAN+rVV10": -1.23, "rev-vdW-DF2": -1.04, "optB88-vdW": -1.32}, {"member": "bare W(110)", "r²SCAN+rVV10": -2.02, "rev-vdW-DF2": -1.66, "optB88-vdW": -1.6}]}, {"quantity": "the energy of the fastest reaction's top on the layer with one molecule missing, from the reactants, in eV", "methods_and_checks": ["Plane-wave PAW DFT on slabs in the DFT code. Learned potentials proposed the structures, r²SCAN+rVV10 converged them, and any other method is a single point on those. Energies have no zero-point terms. Each member has the fastest of its searched reactions, by transition-state theory at 250 °C and 10 Pa, so the sort can change along the series. A product can fall back until its by-product leaves, or until a further step uses it up, which is assumed to take a second. An H atom that splits off an arriving molecule on a metal is assumed not to return. The layer is one packing in a small periodic cell, on an ideal slab, and a missing molecule repeats in every cell. A real layer has a range of gaps, and boundaries and dirt, and can spread aside to make room. A co-reactant can also change it, as by hydrolysing a silane's remaining ligands. So these numbers don't say whether a real film grows. No barrier in a layer has been checked against a measurement. Forty cases on layers were searched again, from another seed and with twice the effort. In r²SCAN+rVV10, 76 bound states moved by 0.06 eV on average (5% of the binding), and three were lower by 0.2 to 0.9 eV. 126 reactions' tops moved by 0.15 eV (13% of their mean distance from the gas's level): 12 were lower by 0.2 to 1.3 eV, and 14 higher by 0.2 to 1.0. So the fastest rate at 250 °C moved over a hundredfold on 17 of 75 faces. Both searches share their potentials and their rules for sites, and can miss the same path. These are calculated steps on ideal slabs, and no forecast of whether or where a film grows, even where the methods agree. A rule that we built on such steps called 22 of 50 published cases of selective deposition rightly (44%), where always saying “no selectivity” gets 25."], "members": [{"member": "amorphous SiO₂ with 4.1 OH per nm²", "note": "O–H* + HfCp₂Cl₂ → O–Hf(C₅H₅)₂Cl* + HCl.", "r²SCAN+rVV10": 0.34, "rev-vdW-DF2": 0.46, "optB88-vdW": 0.08, "HSE06-D3(BJ)": 0.21, "ωB97M-V": 0.17}, {"member": "bare Ru(0001)", "note": "HfCp₂Cl₂ → Hf(C₅H₅)₂Cl* + Cl*. Its top is a constrained structure, and no saddle.", "r²SCAN+rVV10": -0.76, "rev-vdW-DF2": -0.32, "optB88-vdW": -0.3}, {"member": "bare W(110)", "note": "No further reaction was searched, since in the learned potential the precursor reacts freely with the face itself. The products of scission of its Hf–Cl bond didn't keep their bonds as DFT relaxed them."}]}]}